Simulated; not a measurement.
{"what": "One Ar atom of 25 eV hits Si(100)-(2×1), with one F on each dimer atom, along the normal, as an ion from a plasma would", "aimed_at": "a point 0.1 Å from the middle of the widest gap between the top atoms", "series": "Other records change one of the energy, the projectile, the angle, the aim and the surface.", "method": "Born–Oppenheimer dynamics on r²SCAN forces from plane-wave PAW DFT in VASP, at a cutoff of 400 eV, with the PAW files Si_GW, H_GW, F_GW_new and Ar_GW, the Γ point, Gaussian smearing of 0.08 eV and no dipole correction. Our script moved the atoms by velocity Verlet, with a varying time step. The slab was relaxed in r²SCAN, to forces of 0.02 eV/Å, and starts at rest, with no thermal or zero-point motion. The Ar arrives as a neutral atom with 25 eV far from the surface, and stands for an ion that has been neutralised on its way in. The atoms at the slab's back are on weak springs, with friction and a mass of at least 16 daltons, so that they take up the shock as a deep solid would. Atoms over 6.1 Å to the side of the first contact have a weaker friction, which takes up what would have spread sideways, unless the projectile has touched them or they're off their sites. Spin-polarised states are tried as atoms come loose. They're also tried every 70 steps while a bond is broken. If a trial's state is lower, and the atom or group that gains the moment is loose, that gets the difference back as motion, having been pulled back by too high a state. Otherwise the difference is lost. Whatever comes clear of the slab is taken out of the cell, and its energy is corrected for the rest of its way by calculating it and the slab apart. The run ends 60 fs after the last atom had 1 eV or was on its way out, or at a limit of time or steps. It goes on for up to 510 fs after the hardest collision while a halogen, or a projectile heavier than He, is driven in and most of the energy is potential, since it may then rebound. If a bond has changed, an atom other than H is over 2 Å from its place, or the slab has gained or lost an atom, it's then relaxed with its back held, which is a sudden quench.", "surface": "The slab was cut from the bulk crystal, with 7 atomic layers and an H-capped back. The lowest 2 layers and their H are held. For this impact it was repeated sideways, to 2 times the area and thickened by 2.7 Å of its crystal. The cell is Si₁₄₄F₁₆H₃₂, over 236 Å², and 13.2 Å thick. Here only 64 atoms count as its back, and the rest are free.", "known_errors": "This is one trajectory, and no yield or mean. The first collision changes smoothly with the aim and the energy, but what leaves and what damage stays can change wholly with a shift of a few tenths of an Å, as a real surface's vibrations would bring. The surface is undamaged, where one under a plasma is soon disordered. The electrons stay in their ground state, so an ion's neutralisation energy and any heating of the electrons are left out. Along the part of its path that lies no more than 1 Å outside the slab, Lindhard and Scharff's formula puts the projectile's loss to them at 1.4 eV (6% of its energy), which is only a rough guide for so slow an atom. The usual cells' sizes and frictions were tested with the learned potential NEP89 and a ZBL repulsion, on 780 impacts of Ar at 25 to 75 eV on 13 surfaces, against cells of about 800 to 1,500 atoms, which for the amorphous ones were wider but no deeper. The projectile's fate was the same in 97%, and the energy that it kept differed by a mean 0.4% of the impact's. Where either cell lost an atom off its top, both lost as many in about 70%. The counts of broken bonds differed by 28% of their mean. This sort of impact hasn't been checked against measurements.", "depths": "Depths count down from the host's top, which is the highest atom of its own elements in the slab at rest, outside any loose molecule, and are negative above that. Bonds are judged by distance.", "first_atoms_near_the_line_of_flight_in_r²SCAN": [{"atom": "Si", "depth_Å": 1.2, "off_the_line_by_Å": 1.89, "bonded_to": "4 Si", "its_shortest_bond_Å": 2.35}, {"atom": "Si", "depth_Å": 2.46, "off_the_line_by_Å": 0.15, "bonded_to": "4 Si", "its_shortest_bond_Å": 2.37}, {"atom": "Si", "depth_Å": 3.85, "off_the_line_by_Å": 1.84, "bonded_to": "4 Si", "its_shortest_bond_Å": 2.37}, {"atom": "Si", "depth_Å": 6.64, "off_the_line_by_Å": 1.81, "bonded_to": "4 Si", "its_shortest_bond_Å": 2.34}], "the_hardest_collision": {"about": "The step with the greatest force on the projectile, before anything had left. Its potential energy counts from the slab at rest and the projectile far away, and is a single point in each method on r²SCAN's structures. ", "fs": 46.0, "depth_Å": 1.12, "nearest_atom": "Si", "distance_Å": 1.61, "r²SCAN_force_eV_per_Å": 25.8, "the_projectile's_kinetic_energy_eV": 5.56, "potential_energy_eV": {"r²SCAN": 13.94, "r²SCAN+rVV10": 13.76, "PBEsol": 13.04, "RPBE": 14.4}, "the_methods'_spread": "1.36 eV, which is 5% of the impact's energy"}, "starting_structure": {"about": "36 atoms at and beneath the first contact, relaxed in r²SCAN. All places are in Cartesian Å, with x and y from the aim, and z from the host's top. The line of flight crosses x = y = 0 at z = 0.00.", "cell": [[10.872, 10.872, 0.0], [-10.872, 10.872, 0.0], [0.0, 0.0, 27.2]], "r²SCAN_gap_on_these_k-points_eV": 1.16, "atoms": ["F -0.28 2.86 1.52", "F -2.99 0.14 1.52", "F 2.69 -0.11 1.51", "F -0.03 -2.82 1.51", "Si 3.08 -0.49 0.00", "Si 0.36 -3.20 0.00", "Si -0.65 3.24 0.00", "Si -3.37 0.52 0.00", "Si 4.79 -2.20 0.00", "Si 2.07 -4.92 0.00", "Si -2.36 4.95 0.00", "Si -5.08 2.23 0.00", "Si -1.56 1.43 -1.19", "Si 1.16 4.15 -1.19", "Si -4.28 -1.29 -1.19", "Si 1.27 -1.40 -1.20", "Si 3.99 1.32 -1.20", "Si -1.44 -4.12 -1.20", "Si 3.88 -4.00 -1.20", "Si -0.14 0.02 -2.46", "Si 2.57 2.74 -2.46", "Si -2.86 -2.70 -2.46", "Si 2.58 -2.70 -2.67", "Si -2.86 2.73 -2.67", "Si 5.30 0.01 -2.67", "Si -0.14 -5.42 -2.67", "Si 1.22 1.37 -3.85", "Si -1.50 -1.34 -3.85", "Si 3.94 -1.35 -4.00", "Si 1.22 -4.06 -4.00", "Si -1.50 4.09 -4.00", "Si -4.22 1.37 -4.00", "Si 2.55 0.04 -5.28", "Si -0.16 -2.68 -5.28", "Si -0.12 2.71 -5.28", "Si -2.83 -0.01 -5.28"]}, "run_times": ["r²SCAN relaxation in VASP (192 atoms): 1,748 s on 32 vCPUs (AMD EPYC).", "single points of a free atom or molecule in VASP, in several spin states (r²SCAN) (1 atoms): 32 s on 16 vCPUs (AMD EPYC).", "a leg of a r²SCAN trajectory in VASP, 6 runs (193 atoms): 3,400 to 7,405 s each on 32 vCPUs (AMD EPYC, Intel Xeon).", "single points in VASP (r²SCAN, r²SCAN+rVV10, PBEsol, RPBE), 2 runs (192 to 193 atoms): 535 to 603 s each on 32 vCPUs (Intel Xeon).", "single points of a free atom or molecule in VASP, in several spin states (r²SCAN, r²SCAN+rVV10, PBEsol, RPBE) (1 atoms): 54 s on 16 vCPUs (AMD EPYC).", "r²SCAN single point in VASP, with Bader's charges by critic2 (192 atoms): 302 s on 32 vCPUs (Intel Xeon)."]}